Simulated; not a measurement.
{"property": "how strain changes a point defect's energies", "host": "α-Al2O3", "formula": "Al2O3", "defect": "Pt on a site of Al", "symbol": "Pt_Al", "method": "Plane-wave PAW DFT, in a supercell of 190 sites with one k-point away from Γ, Gaussian smearing of 0.01 eV and no symmetry, at 0 K and without vibrations, dispersion or spin–orbit coupling. Each charge starts from its own lowest site, structure and spin, which a search of many sites, rebonded shapes and random moves had found in r²SCAN and HSE06, without strain. HSE06 relaxed the atoms to 0.005 eV/Å without strain, and to 0.01 at each strain of the series. DD-r²SCAN and r²SCAN each moved the atoms again, without strain. Each method has its own lattice and elastic constants, and its cutoff's middle is 510 eV in HSE06, 570 eV in DD-r²SCAN and 570 eV in r²SCAN. DD-r²SCAN is a dielectric-dependent global hybrid on r²SCAN, whose 32.2% of exact exchange is the inverse of r²SCAN's optical permittivity. G₀W₀ gives only the slope of the host's gap, on r²SCAN's orbitals and lattice and among 4×4×4 k-points. Each relaxed cell was searched for lower electronic states, with an open shell's net spin held. A strained one starts from the unstrained structure and magnetic order, so another form may come lower under strain. Dipoles come from the stress less the perfect supercell's, averaged over the defect's own symmetry. Charged formation energies have Kumagai and Oba's correction, with r²SCAN's static permittivity and its slope in the strain. Their dipoles take the band edge's own slope, in place of the program's estimated offset.", "known_error": "Against measurements, and as a share of their mean size, HSE06 missed the volumes of 12 dopants in Si, Ge, GaAs and diamond by 20% on average, the pressure shifts of 16 levels in Si, Ge, GaAs and InP by 19%, and the traceless dipoles of 6 defects in Si and diamond by 26%, with every clear sign right. Most of those levels' shifts are largely the band's own. No other host was checked, and so no oxide or nitride.", "definitions": "Strain and stress are positive in tension. The conventional cell's a lies along x and its b in the plane of x and y, and tensors are listed as xx, yy, zz, yz, xz and xy. The elastic dipole is minus the formation energy's slope in the strain, with the atoms' chemical potentials fixed. The relaxation volume is that energy's slope in the pressure, where 1 Å³ is 6.24 meV/GPa. It's the crystal's change of volume at a fixed number of sites. An atom's listed neighbours are only its nearest, and may leave out bonds that are over about a tenth longer. A charged defect's values depend on where its electrons go, and have the Fermi level tied to the valence band's top unless they name the conduction band. Where a strain splits either edge, dipoles and slopes take its mean, while the series takes the highest valence state and the lowest conduction one. Under biaxial strain the crystal is a film on the named plane with a free face, and under uniaxial stress a bar along the named direction with free sides, both by linear elasticity. Slopes are for the printed orientation under each equivalent plane or direction. The series takes at each sign the one that lowers the energy most, as if the defect could turn. Each charge is oriented and turned by itself, so the difference of two charges' printed slopes needn't be a level's. The values hold only for the printed form and its copies under the host's symmetry. Any form on an unlike site or along an unlike bond wasn't strained, though it can lie close in energy and have slopes of the other sign.", "notes": ["By the search it can also take the charge -5, -3 and +2, at which it wasn't strained.", "All the methods share a supercell and k-point that needn't have the host's symmetry. Where an unpaired electron has nearly equal orbitals to choose from, that can pick one or turn the dipole."], "host_crystal": {"space_group": "R-3c", "a_b_c_Å": {"HSE06": [4.753, 4.753, 12.98], "DD-r²SCAN": [4.719, 4.719, 12.89], "r²SCAN": [4.759, 4.759, 12.996]}, "volume_per_atom_Å3": {"HSE06": 8.46, "DD-r²SCAN": 8.29, "r²SCAN": 8.5}, "bulk_modulus_GPa": {"HSE06": 258, "DD-r²SCAN": 277, "r²SCAN": 255}, "elastic_constants_in_HSE06_GPa": {"C11": 500, "C12": 166, "C13": 121, "C14": 21, "C24": -21, "C33": 503, "C44": 150, "C56": 21, "C66": 167}, "band_gap_eV": {"HSE06": 8.17, "DD-r²SCAN": 10.51, "r²SCAN": 7.15}, "gap_under_pressure_meV_per_GPa": {"HSE06": 51.3, "DD-r²SCAN": 50.2, "r²SCAN": 49.6, "G₀W₀": 56.8}, "dipole_to_add_per_unit_charge_for_the_conduction_band_in_HSE06_eV": [17.6, 17.6, 5.3, 0.0, 0.0, 0.0]}, "states": [{"charge": 1, "net_spin_μB": 0, "structure_in_HSE06": {"point_group_within_0.1_Å": "3", "in_words": "One Pt has 6 O at 1.98 Å and 1 Al at 2.69 Å, and lies on a site of Al, which in the perfect crystal has 6 neighbours at a mean 1.91 Å.", "nearest_atoms_Å": ["Pt 0.00 0.00 0.00", "O -0.78 1.55 0.94", "O 0.78 -1.29 -1.28", "O -1.51 -0.03 -1.28", "O 0.72 1.32 -1.28", "O -0.96 -1.45 0.94", "O 1.73 -0.10 0.94", "Al 0.00 0.00 -2.69"]}, "Bader_charges_and_volumes_in_HSE06": "Pt +1.66 e and 11.5 Å³; the perfect host's Al +2.59 e and 3.1 Å³; the perfect host's O -1.72 e and 12.0 Å³", "elastic_dipole_eV": {"HSE06": [8.0, 8.0, 15.0, 0.0, 0.0, 0.0], "DD-r²SCAN": [8.5, 8.5, 15.7, 0.0, 0.0, 0.0], "r²SCAN": [8.8, 8.8, 15.7, 0.0, 0.0, 0.0]}, "relaxation_volume_Å3": {"HSE06": 6.5, "DD-r²SCAN": 6.4, "r²SCAN": 7.0}, "relaxation_volume_with_the_Fermi_level_at_the_conduction_band_Å3": {"HSE06": 14.7, "DD-r²SCAN": 14.4, "r²SCAN": 15.0}, "slopes_of_the_formation_energy": {"meV_per_%_of_biaxial_strain": {"(0 0 1)": {"HSE06": -87, "DD-r²SCAN": -94, "r²SCAN": -101}}, "meV_per_%_of_strain_under_uniaxial_stress": {"[1 0 0], [0 1 0], [1 1 0]": {"HSE06": -31, "DD-r²SCAN": -33, "r²SCAN": -36}}}}, {"charge": 0, "net_spin_μB": 1, "structure_in_HSE06": {"point_group_within_0.04_Å": "1", "in_words": "One Pt has 6 O at 1.99 to 2.19 Å and 3 Al at 2.68 to 2.82 Å, and lies on a site of Al, which in the perfect crystal has 6 neighbours at a mean 1.91 Å. The largest moments, in μB, are 0.60 on Pt, 0.15 on O and 0.14 on O.", "nearest_atoms_Å": ["Pt 0.00 0.00 0.00", "O -0.79 1.59 0.91", "O 1.77 -0.11 0.92", "O 0.79 -1.29 -1.34", "O -1.53 -0.03 -1.33", "O -1.08 -1.59 0.94", "O 0.74 1.42 -1.50", "Al 0.01 0.03 -2.67", "Al 0.00 2.77 -0.47", "Al 2.42 -1.39 -0.44"]}, "Bader_charges_and_volumes_in_HSE06": "Pt +1.32 e and 12.8 Å³", "elastic_dipole_eV": {"HSE06": [14.4, 15.3, 13.8, -3.3, -2.1, 2.6], "DD-r²SCAN": [15.4, 16.4, 14.5, -3.4, -2.2, 2.7], "r²SCAN": [15.0, 15.9, 14.0, -3.3, -2.1, 2.6]}, "relaxation_volume_Å3": {"HSE06": 9.0, "DD-r²SCAN": 8.9, "r²SCAN": 9.4}, "slopes_of_the_formation_energy": {"meV_per_%_of_biaxial_strain": {"(0 0 1)": {"HSE06": -231, "DD-r²SCAN": -248, "r²SCAN": -242}}, "meV_per_%_of_strain_under_uniaxial_stress": {"[1 0 0]": {"HSE06": -81, "DD-r²SCAN": -88, "r²SCAN": -86}, "[0 1 0]": {"HSE06": -48, "DD-r²SCAN": -53, "r²SCAN": -52}, "[1 1 0]": {"HSE06": -114, "DD-r²SCAN": -122, "r²SCAN": -118}}}}, {"charge": -1, "net_spin_μB": 2, "structure_in_HSE06": {"point_group_within_0.04_Å": "3", "in_words": "One Pt has 6 O at 2.09 to 2.22 Å and 4 Al at 2.71 to 2.81 Å, and lies on a site of Al, which in the perfect crystal has 6 neighbours at a mean 1.91 Å. The largest moments, in μB, are 1.33 on Pt, 0.10 on O, 0.10 on O and 0.10 on O.", "nearest_atoms_Å": ["Pt 0.00 0.00 0.00", "O -0.84 1.73 0.82", "O 1.92 -0.13 0.82", "O -1.07 -1.59 0.82", "O 0.83 -1.34 -1.56", "O -1.58 -0.05 -1.56", "O 0.74 1.39 -1.56", "Al 0.00 0.00 -2.71", "Al -0.01 2.75 -0.57", "Al 2.38 -1.37 -0.57", "Al -2.38 -1.38 -0.57"]}, "Bader_charges_and_volumes_in_HSE06": "Pt +0.94 e and 14.3 Å³", "elastic_dipole_eV": {"HSE06": [23.8, 23.8, 13.3, 0.0, 0.0, 0.0], "DD-r²SCAN": [25.5, 25.5, 14.2, 0.0, 0.0, 0.0], "r²SCAN": [24.0, 24.0, 13.1, 0.0, 0.0, 0.0]}, "relaxation_volume_Å3": {"HSE06": 12.5, "DD-r²SCAN": 12.4, "r²SCAN": 12.7}, "relaxation_volume_with_the_Fermi_level_at_the_conduction_band_Å3": {"HSE06": 4.3, "DD-r²SCAN": 4.4, "r²SCAN": 4.7}, "slopes_of_the_formation_energy": {"meV_per_%_of_biaxial_strain": {"(0 0 1)": {"HSE06": -412, "DD-r²SCAN": -442, "r²SCAN": -419}}, "meV_per_%_of_strain_under_uniaxial_stress": {"[1 0 0], [0 1 0], [1 1 0]": {"HSE06": -144, "DD-r²SCAN": -156, "r²SCAN": -148}}}}], "levels": [{"transition": "(+1/0)", "above_the_valence_band_eV": {"HSE06": 4.11, "DD-r²SCAN": 5.05, "r²SCAN": 3.37}, "growth_of_its_distance_from_the_valence_band_meV_per_GPa": {"HSE06": 15, "DD-r²SCAN": 16, "r²SCAN": 15}, "growth_of_its_distance_from_the_conduction_band_meV_per_GPa": {"HSE06": 36, "DD-r²SCAN": 34, "r²SCAN": 35}}, {"transition": "(0/-1)", "above_the_valence_band_eV": {"HSE06": 4.79, "DD-r²SCAN": 5.7, "r²SCAN": 4.02}, "growth_of_its_distance_from_the_valence_band_meV_per_GPa": {"HSE06": 22, "DD-r²SCAN": 22, "r²SCAN": 21}, "growth_of_its_distance_from_the_conduction_band_meV_per_GPa": {"HSE06": 30, "DD-r²SCAN": 28, "r²SCAN": 29}}], "agreement_of_the_methods": "Each of the defect's volumes and slopes has 3 methods. Of the 17 that aren't close to zero, they agree on every sign, and their range is a median 7% of the largest size. They agree on the order of the charges' volumes.", "series_in_HSE06": {"hydrostatic_pressure": {"volume_change_%": [-1.5, 0.0, 1.5], "pressure_GPa": [3.99, 0.0, -3.74], "band_gap_eV": [8.369, 8.17, 7.973], "charge_+1": {"change_in_formation_energy_meV": [162, 0, -155], "the_same_at_the_conduction_band_meV": [361, 0, -352], "mean_distance_from_Pt_to_its_6_nearest_O_Å": [1.972, 1.979, 1.986]}, "charge_0": {"change_in_formation_energy_meV": [222, 0, -213], "mean_distance_from_Pt_to_its_6_nearest_O_Å": [2.053, 2.062, 2.07]}, "charge_-1": {"change_in_formation_energy_meV": [305, 0, -296], "mean_distance_from_Pt_to_its_6_nearest_O_Å": [2.146, 2.155, 2.164]}, "(+1/0)_above_the_valence_band_eV": [4.165, 4.106, 4.047], "(0/-1)_above_the_valence_band_eV": [4.87, 4.787, 4.704]}, "biaxial_strain_on_(0 0 1)": {"strain_%": [-2.0, -1.0, 0.0, 1.0, 2.0], "stress_GPa": [-13.01, -6.29, 0.0, 5.88, 11.37], "volume_change_per_unit_strain": 1.52, "band_gap_eV": [8.594, 8.408, 8.17, 7.843, 7.519], "rise_of_the_valence_top_beyond_its_mean_slope_meV": [222, 88, 0, -2, -6], "charge_+1": {"change_in_formation_energy_meV": [397, 175, 0, -89, -180], "the_same_at_the_conduction_band_meV": [821, 413, 0, -416, -831], "mean_distance_from_Pt_to_its_6_nearest_O_Å": [1.964, 1.972, 1.979, 1.986, 1.994]}, "charge_0": {"change_in_formation_energy_meV": [460, 231, 0, -231, -462], "mean_distance_from_Pt_to_its_6_nearest_O_Å": [2.044, 2.053, 2.062, 2.07, 2.079]}, "charge_-1": {"change_in_formation_energy_meV": [597, 324, 0, -410, -815], "mean_distance_from_Pt_to_its_6_nearest_O_Å": [2.133, 2.144, 2.155, 2.166, 2.176]}, "(+1/0)_above_the_valence_band_eV": [4.169, 4.161, 4.106, 3.963, 3.823], "(0/-1)_above_the_valence_band_eV": [4.924, 4.879, 4.787, 4.608, 4.434]}, "uniaxial_stress_along_[1 0 0]_unless_another_is_named": {"strain_%": [-1.0, 0.0, 1.0], "stress_GPa": [-4.3, 0.0, 4.23], "volume_change_per_unit_strain": 0.53, "band_gap_eV": [8.242, 8.17, 8.053], "rise_of_the_valence_top_beyond_its_mean_slope_meV": [40, 0, 0], "charge_+1": {"change_in_formation_energy_meV": [71, 0, -30], "the_same_at_the_conduction_band_meV": [143, 0, -147], "mean_distance_from_Pt_to_its_6_nearest_O_Å": [1.976, 1.979, 1.981]}, "charge_0": {"direction": ["[0 1 0]", null, "[1 1 0]"], "change_in_formation_energy_meV": [48, 0, -114], "mean_distance_from_Pt_to_its_6_nearest_O_Å": [2.059, 2.062, 2.065]}, "charge_-1": {"change_in_formation_energy_meV": [103, 0, -145], "mean_distance_from_Pt_to_its_6_nearest_O_Å": [2.151, 2.155, 2.159]}, "(+1/0)_above_the_valence_band_eV": [4.083, 4.106, 4.022], "(0/-1)_above_the_valence_band_eV": [4.842, 4.787, 4.756]}}, "run_times": ["HSE06 relaxation and search for lower states of the perfect supercell, in the DFT code (190 atoms): 35 s on one H200.", "HSE06 relaxation and search for lower states, in the DFT code, 3 runs (190 atoms): 26 to 58 s each on one H100.", "HSE06 relaxations and searches for lower states under strain of the perfect supercell, in the DFT code (190 atoms): 43 s on one H100.", "HSE06 relaxations and searches for lower states under strain of the perfect supercell, in the DFT code, 4 runs (190 atoms): 38 to 74 s each on one H200.", "HSE06 relaxations and searches for lower states under strain, in the DFT code, 3 runs (190 atoms): 153 to 159 s each on one H100.", "DD-r²SCAN relaxation and search for lower states of the perfect supercell, in the DFT code (190 atoms): 36 s on one H200.", "DD-r²SCAN relaxation and search for lower states, in the DFT code, 3 runs (190 atoms): 38 to 45 s each on one H100.", "r²SCAN relaxation and search for lower states of the perfect supercell, in the DFT code (190 atoms): 118 s on 8 vCPUs (AMD EPYC).", "r²SCAN relaxation and search for lower states, in the DFT code, 3 runs (190 atoms): 176 to 313 s each on 8 vCPUs (AMD EPYC 9755, Intel Xeon)."]}